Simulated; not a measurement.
{"property": "energy of slip along a plane", "host": "MgO", "host_structure": "rock-salt", "slip": "slip by 1/2[1 -1 0] on (1 1 0)", "condition": "+3% of normal strain", "series": ["The slip by 1/2[1 -1 0] on (1 1 0) in rock-salt MgO, by normal strain"], "definition": "It's the generalised stacking-fault energy: the excess over the perfect crystal, for each unit of area, as the crystal above a plane slips on that below. Its highest value is the unstable fault energy, and isn't a dislocation's Peierls barrier. On the straight path the atoms and the cell relax only along the normal. Its second half mirrors its first. No atom relaxes along the vector, and the plane keeps its smallest cell, so a lower route may exist. The strain lies along the normal, with the plane's lattice held. Every functional's energy is at r²SCAN's constant normal stress, and counts the work done against that, which is most of the strain's effect, so their agreement on it says little.", "method": "r²SCAN, with plane waves and PAW, in a leaning periodic cell of 28 atoms with no vacuum, and one slip plane in its 21 Å. The learned potential PET-MAD mapped 121 shifts, up to 1.0 Å to either side of the straight path, in the unstrained neutral crystal. It found no route over 4% lower, and r²SCAN's top fell by under 2% when it was shaken and freed sideways. The plane waves faded out smoothly about a cutoff of 540 eV, with Gaussian smearing of 0.05 eV, and energies are taken to zero width. It was relaxed on 9×7×1 (generalised) k-points, and its energy is on 15×11×1 (generalised). The DFT code's search for lower electronic states ran on each final structure, and included magnetic ones. HSE06, PBEsol and LDA repeated the highest points as single points on r²SCAN's structures, at 510, 510 and 510 eV. The structures were scaled by 1.003 for PBEsol and 0.990 for LDA, which brings the pure host to that functional's own volume. HSE06 took the coarser mesh, and its energies add r²SCAN's change from that to the finer one. There is no spin–orbit coupling, and no vibration or temperature. Neighbours are listed out to 2.56 Å, or to 1.22 times the nearest one's distance if that is more.", "known_errors": "The energy of slip hasn't been checked against measurements. Cells half as long again moved six curves' tops by 0.3% on average. A search on a wider grid, with about four times the points, found no lower unbroken path for any of 20 curves drawn at random. The effect of strain or of carriers hasn't been checked against measurements.", "geometry_r2SCAN": {"vector_in_the_printed_cells_ang": [2.973, 0.0, 0.0], "its_length_ang": 2.973, "gap_between_the_atomic_planes_ang": 1.531}, "straight_path": {"highest_energy_mJ_per_m2": {"r2SCAN": 791, "HSE06": 748, "PBEsol": 735, "LDA": 839}, "agreement": "The methods agree on the sign. They span 104, or 13% of their mean size.", "its_share_of_the_vector": 0.5, "steepest_slope_r2SCAN_GPa": 10.98, "curve_r2SCAN": {"share_of_the_vector": [0.1, 0.2, 0.3, 0.4, 0.5], "energy_mJ_per_m2": [212, 507, 684, 767, 791], "restoring_stress_GPa": [10.98, 8.02, 4.12, 1.67, 0.0], "expansion_along_the_normal_ang": [0.06, 0.17, 0.25, 0.31, 0.33], "gap_on_the_mesh_eV": [5.4, 5.19, 4.91, 4.66, 4.58], "shortest_distance_across_the_plane_ang": ["O–Mg 2.02", "O–Mg 2.00", "Mg–O 2.00", "Mg–O 2.01", "Mg–O 2.01"]}, "at_the_highest_point_r2SCAN": {"on_the_coarser_mesh_mJ_per_m2": 791, "nearest_inequivalent_atoms": [{"element": "Mg", "height_ang": -4.0, "neighbours_ang": "2 O at 2.102, 2 O at 2.123, 2 O at 2.156", "bader_charge_e": 1.74}, {"element": "O", "height_ang": -4.0, "neighbours_ang": "2 Mg at 2.102, 2 Mg at 2.125, 2 Mg at 2.162", "bader_charge_e": -1.74}, {"element": "O", "height_ang": -2.44, "neighbours_ang": "2 Mg at 2.068, 2 Mg at 2.102, 2 Mg at 2.156", "bader_charge_e": -1.75}, {"element": "Mg", "height_ang": -2.43, "neighbours_ang": "2 O at 2.060, 2 O at 2.102, 2 O at 2.162", "bader_charge_e": 1.74}, {"element": "Mg", "height_ang": -1.0, "neighbours_ang": "1 O at 2.006, 2 O at 2.068, 2 O at 2.102", "bader_charge_e": 1.73}, {"element": "O", "height_ang": -1.0, "neighbours_ang": "1 Mg at 2.006, 2 Mg at 2.060, 2 Mg at 2.102", "bader_charge_e": -1.73}], "cell_ang": [[2.973, 0.0, 0.0], [0.0, 4.204, 0.0], [-1.486, 0.0, 21.76]], "atoms_ang": ["Mg 1.486 2.102 0.788", "O 1.486 0.000 0.788", "Mg 0.000 0.000 2.320", "O 0.000 2.102 2.320", "Mg 1.486 2.102 3.849", "O 1.486 0.000 3.849", "Mg 0.000 0.000 5.386", "O 0.000 2.102 5.384", "Mg 1.486 2.102 6.900", "O 1.486 0.000 6.905", "Mg 0.000 0.000 8.475", "O 0.000 2.102 8.462", "Mg 1.486 2.102 9.899", "O 1.486 0.000 9.901", "Mg 1.486 0.000 11.907", "O 1.486 2.102 11.905", "Mg 0.000 2.102 13.332", "O 0.000 0.000 13.344", "Mg 1.486 0.000 14.906", "O 1.486 2.102 14.902", "Mg 0.000 2.102 16.420", "O 0.000 0.000 16.422", "Mg 1.486 0.000 17.958", "O 1.486 2.102 17.957", "Mg 0.000 2.102 19.486", "O 0.000 0.000 19.487", "Mg 1.486 0.000 21.018", "O 1.486 2.102 21.018"]}}, "perfect_crystal_r2SCAN": {"space_group": "Fm-3m (225)", "unstrained_cell_to_which_the_indices_refer": {"a_ang": 4.204, "b_ang": 4.204, "c_ang": 4.204, "alpha": 90.0, "beta": 90.0, "gamma": 90.0}, "bulk_modulus_at_fixed_shape_and_sites_GPa": 167, "unstrained_gap_eV": 5.69, "stress_xx_yy_zz_GPa_tension_positive": [1.0, 2.9, 9.8], "atoms": [{"element": "Mg", "neighbours_ang": "2 O at 2.102, 4 O at 2.134", "bader_charge_e": 1.74}, {"element": "O", "neighbours_ang": "2 Mg at 2.102, 4 Mg at 2.134", "bader_charge_e": -1.74}]}, "run_times": ["r²SCAN relaxation of the perfect crystal, in the DFT code (2 atoms): 7 s on 8 vCPUs (AMD EPYC).", "a search of paths of slip on the learned potential PET-MAD (18 atoms): 28 s on 16 vCPUs (Intel Xeon).", "r²SCAN single points of the perfect crystal, in the DFT code (28 atoms): 53 s on 8 vCPUs (Intel Xeon).", "r²SCAN relaxations and single points along a slip, in the DFT code, 6 runs (28 atoms): 57 to 180 s each on 16 vCPUs (AMD EPYC 9755, Intel Xeon).", "HSE06 single points on r²SCAN's structures, in the DFT code (28 atoms): 162 s on 16 vCPUs (AMD EPYC).", "PBEsol search for the perfect crystal's volume, in the DFT code (2 atoms): 7 s on 8 vCPUs (AMD EPYC 9755).", "PBEsol single points on r²SCAN's structures, in the DFT code (28 atoms): 45 s on 16 vCPUs (Intel Xeon 6975P-C).", "LDA search for the perfect crystal's volume, in the DFT code (2 atoms): 5 s on 8 vCPUs (AMD EPYC 9755).", "LDA single points on r²SCAN's structures, in the DFT code (28 atoms): 95 s on 16 vCPUs (AMD EPYC)."]}